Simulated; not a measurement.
{"property": "segregation of a dopant, solute or vacancy to a planar fault", "host": "Ru", "host_structure": "hcp", "fault": "top of the slip by 1/3[-1 2 -1 0] on (1 0 -1 0)", "guest": "Cu on a site of Ru", "series": ["Guests on sites of Ru at the top of the slip by 1/3[-1 2 -1 0] on (1 0 -1 0) in hcp Ru"], "definition": "A segregation energy is that of the cell with the guest at a site, less that with it at the reference, 10.2 Å from the fault's middle. A negative one means that the fault binds the guest. The crystal has slipped by 0.40 of the vector, where its energy is highest, so a negative one lowers the barrier to slip.", "method": "r²SCAN, with plane waves and PAW, in a fixed periodic cell of 144 sites, in which the faults lie 21 Å apart and the guest 10.1 Å from its images. The learned potential PET-MAD, which knows no charge, relaxed 15 starts, with the guest or its neighbours pushed off each site. r²SCAN relaxed every atom, from each ideal site, keeping each start's symmetry, with each atomic plane's centre held sideways. The plane waves faded out smoothly about a cutoff of 450 eV, with Gaussian smearing of 0.2 eV, and energies are taken to zero width. It was relaxed on 4×4×1 k-points, and its energy is on 6×6×2. The DFT code's search for lower electronic states ran on each final structure, on the coarser mesh, and included magnetic ones. PBEsol and RPBE repeated the main sites as single points on r²SCAN's structures, at 360 and 360 eV. The structures were scaled by 0.996 for PBEsol and 1.011 for RPBE, which brings the pure host to that functional's own volume. There is no spin–orbit coupling, and no vibration or temperature. Neighbours are listed out to 3.22 Å, or to 1.22 times the nearest one's distance if that is more.", "known_errors": "These segregation energies haven't been checked against measurements. Wider or longer cells, or denser k-meshes, moved the energies of ten substitutional solutes in nonmagnetic elemental metals by 0.005 eV (5%) on average, and at most by 0.02. Larger cells weren't tried in compounds. A search with three times the starts and no symmetry changed one of 13 cases drawn at random, none of them an interstitial, by over 0.01 eV. That was Ni in TiN, by 0.06, which can leave its site in several directions. A metal's expansion is an estimate, corrected by the finer mesh's stress and a guessed stiffness, and can differ by 0.05 Å from its relaxed structure's.", "doubts": ["Some of these results are doubtful; see the notes after them."], "segregation_energy_on_the_site_nearest_the_fault's_middle_eV": {"r2SCAN": -0.267, "PBEsol": -0.258, "RPBE": -0.265}, "agreement": "The methods agree on the sign. They span 0.009, or 3% of their mean size.", "lowest_site_near_the_fault": {"height_ang": -1.73, "segregation_energy_eV": {"r2SCAN": -0.377, "PBEsol": -0.386, "RPBE": -0.355}}, "sites": [{"height_ang": -0.83, "segregation_energy_eV": {"r2SCAN": -0.267, "PBEsol": -0.258, "RPBE": -0.265}, "r2SCAN": {"without_the_guest": {"neighbours_ang": "1 Ru at 2.570, 4 Ru at 2.678, 2 Ru at 2.704, 2 Ru at 2.724, 2 Ru at 2.911, 2 Ru at 3.152", "bader_charge_e": 0.0}, "neighbours_ang": "1 Ru at 2.552, 2 Ru at 2.664, 2 Ru at 2.684, 2 Ru at 2.698, 1 Ru at 2.705, 1 Ru at 2.733, 2 Ru at 2.912, 2 Ru at 3.195", "move_off_the_site_ang": 0.02, "bader_charge_e": 0.08, "segregation_on_the_coarser_mesh_eV": -0.262}}, {"height_ang": -1.73, "segregation_energy_eV": {"r2SCAN": -0.377, "PBEsol": -0.386, "RPBE": -0.355}, "r2SCAN": {"without_the_guest": {"neighbours_ang": "1 Ru at 2.570, 2 Ru at 2.589, 2 Ru at 2.639, 4 Ru at 2.678, 2 Ru at 2.704", "bader_charge_e": 0.0}, "neighbours_ang": "1 Ru at 2.549, 2 Ru at 2.607, 1 Ru at 2.666, 3 Ru at 2.684, 2 Ru at 2.694, 2 Ru at 2.716", "move_off_the_site_ang": 0.02, "bader_charge_e": 0.04, "segregation_on_the_coarser_mesh_eV": -0.384}}, {"height_ang": -3.2, "segregation_energy_eV": {"r2SCAN": -0.067}, "r2SCAN": {"without_the_guest": {"neighbours_ang": "2 Ru at 2.589, 4 Ru at 2.647, 2 Ru at 2.704, 4 Ru at 2.725", "bader_charge_e": 0.01}, "neighbours_ang": "2 Ru at 2.617, 4 Ru at 2.645, 2 Ru at 2.692, 1 Ru at 2.710, 1 Ru at 2.715, 2 Ru at 2.735", "move_off_the_site_ang": 0.05, "bader_charge_e": 0.08, "segregation_on_the_coarser_mesh_eV": -0.087}}, {"height_ang": -8.68, "segregation_energy_eV": {"r2SCAN": 0.038}, "r2SCAN": {"without_the_guest": {"neighbours_ang": "6 Ru at 2.642, 2 Ru at 2.696, 4 Ru at 2.704", "bader_charge_e": 0.0}, "neighbours_ang": "6 Ru at 2.651, 3 Ru at 2.704, 3 Ru at 2.710", "move_off_the_site_ang": 0.0, "bader_charge_e": 0.07, "segregation_on_the_coarser_mesh_eV": 0.042}}, {"height_ang": 10.25, "role": "the reference", "stands_at_eV": 0.0, "r2SCAN": {"without_the_guest": {"neighbours_ang": "6 Ru at 2.642, 6 Ru at 2.705", "bader_charge_e": 0.0}, "neighbours_ang": "4 Ru at 2.647, 2 Ru at 2.654, 5 Ru at 2.711, 1 Ru at 2.713", "move_off_the_site_ang": 0.0, "bader_charge_e": 0.06}}], "relaxation_volume_at_the_reference_from_the_cell's_pressure_r2SCAN_ang3": -1.2, "clean_fault_r2SCAN": {"energy_mJ_per_m2": 1213, "expansion_along_the_normal_ang": 0.19, "volume_for_each_site_ang3": 13.62}, "perfect_crystal_r2SCAN": {"space_group": "P6_3/mmc (194)", "unstrained_cell_to_which_the_indices_refer": {"a_ang": 2.704, "b_ang": 2.704, "c_ang": 4.263, "alpha": 90.0, "beta": 90.0, "gamma": 120.0}, "bulk_modulus_at_fixed_shape_and_sites_GPa": 338}, "structures_r2SCAN": {"about": "The atoms are those nearest the guest, in Å from it, with z along the fault's normal.", "cell_ang": [[5.409, -8.525, 0.0], [5.409, 8.525, 0.0], [0.27, 0.0, 21.272]], "at_a_height_of_-0.83_ang": ["Cu 0.000 0.000 0.000", "Ru 0.283 0.000 2.537", "Ru 1.326 2.141 -0.868", "Ru 1.326 -2.141 -0.868", "Ru -1.331 2.161 -0.874", "Ru -1.331 -2.161 -0.874", "Ru -2.696 0.000 0.025", "Ru 2.699 0.000 0.031", "Ru -1.344 0.000 -2.348", "Ru 1.355 0.000 -2.373", "Ru -1.088 2.132 1.659", "Ru -1.088 -2.132 1.659", "Ru 1.642 2.160 1.687", "Ru 1.642 -2.160 1.687", "Ru -2.433 0.000 2.575", "Ru 0.000 2.126 -3.148", "Ru 0.000 -2.126 -3.148", "Ru 2.974 0.000 2.574", "Ru 0.005 4.277 0.025", "Ru 0.005 -4.277 0.025", "Ru 0.274 2.137 4.033", "Ru 0.274 -2.137 4.033", "Ru -2.703 -2.131 -3.137", "Ru -3.790 -2.119 1.682", "Ru -2.703 2.131 -3.137", "Ru -3.790 2.119 1.682", "Ru 2.708 2.131 -3.135", "Ru 2.708 -2.131 -3.135", "Ru -4.050 -2.137 -0.869", "Ru -4.050 2.137 -0.869"], "at_the_reference": ["Cu 0.000 0.000 0.000", "Ru -1.343 -2.147 0.770", "Ru -1.343 2.147 0.770", "Ru 1.342 -2.148 0.771", "Ru 1.342 2.148 0.771", "Ru -0.001 -2.152 -1.554", "Ru -0.001 2.152 -1.554", "Ru 1.354 0.000 2.345", "Ru -1.356 0.000 2.346", "Ru 2.711 0.000 0.000", "Ru 1.356 0.000 -2.349", "Ru -2.712 0.000 0.000", "Ru -1.357 0.000 -2.349", "Ru -0.001 -2.126 3.120", "Ru -0.001 2.126 3.120", "Ru 2.703 -2.134 -1.563", "Ru 2.703 2.134 -1.563", "Ru -2.704 -2.134 -1.562", "Ru -2.704 2.134 -1.562", "Ru -0.001 4.261 0.002", "Ru -0.001 -4.261 0.002", "Ru -1.351 -2.133 -3.900", "Ru -1.351 2.133 -3.900", "Ru 1.350 -2.133 -3.900", "Ru 1.350 2.133 -3.900", "Ru 2.706 -2.133 3.123", "Ru 2.706 2.133 3.123", "Ru 4.059 -2.132 0.776", "Ru 4.059 2.132 0.776", "Ru -2.707 -2.133 3.123"]}, "notes_on_the_results": {"doubts": ["The two farthest sites differ by 0.038 eV, or 10% of the largest energy near the fault, so the reference is that uncertain."]}, "run_times": ["r²SCAN relaxation of the perfect crystal, in the DFT code (2 atoms): 19 s on 8 vCPUs (AMD EPYC).", "r²SCAN single points of the perfect crystal, in the DFT code (18 atoms): 277 s on 8 vCPUs (AMD EPYC).", "r²SCAN relaxations and single points along a slip, in the DFT code (18 atoms): 1,127 s on 16 vCPUs (AMD EPYC).", "a search of a guest's sites and forms on the learned potential PET-MAD (144 atoms): 45 s on 16 vCPUs (AMD EPYC).", "r²SCAN runs of the wide cell without a guest, in the DFT code, 2 runs (144 atoms): 177 to 1,258 s each on 16 vCPUs (AMD EPYC).", "r²SCAN relaxation and single point of a guest at one site, in the DFT code, 5 runs (144 atoms): 3,991 to 5,488 s each on 16 vCPUs (AMD EPYC, Intel Xeon).", "PBEsol search for the perfect crystal's volume, in the DFT code (2 atoms): 7 s on 8 vCPUs (AMD EPYC).", "PBEsol single points on r²SCAN's structures, in the DFT code, 3 runs (144 atoms): 801 to 956 s each on 16 vCPUs (AMD EPYC).", "RPBE search for the perfect crystal's volume, in the DFT code (2 atoms): 9 s on 8 vCPUs (AMD EPYC).", "RPBE single points on r²SCAN's structures, in the DFT code, 3 runs (144 atoms): 847 to 1,684 s each on 16 vCPUs (AMD EPYC, Intel Xeon)."]}